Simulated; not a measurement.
{"series": "Adsorption of the compounds MCl4 on β-Si₃N₄(0001) with 6.0 Cl and 6.0 NH per nm², beyond DFT", "what_changes": "the central atom M", "about": "These values are gathered from the members' own records, and the series may have further members that aren't given here. A pair of members is compared in the methods that have both. The methods disagree on it if two put it in opposite orders, each by more than any stated margin, and it's otherwise too close to tell if one is within that margin. Signs are counted likewise. A percentage is null where the mean size is within the margin. Agreement between methods doesn't show that they're right.", "quantities": [{"quantity": "adsorption energy, in eV", "methods_and_checks": ["Plane-wave PAW DFT, with one adsorbate in a periodic slab's cell. A learned potential proposed the poses, r²SCAN+rVV10 relaxed the best, and the other functionals took its lowest structure, which they relaxed again on metals and left as it was elsewhere, so another form may be lower in them. Each value is for the lowest structure found in which the adsorbate stays whole, counted from the clean slab and the free adsorbate, and is negative for binding. A member that reacted in every start, or in effect in its lowest structure, is missing. Reactions weren't searched for and no barrier was calculated, so a member with no remark on a lower product may be only metastable too. Members can also differ in their cell, as each one's coverage shows, and unlike surfaces in their slab's thickness and in how fully they're ended. The methods beyond DFT are single points on r²SCAN+rVV10's structures. The RPA takes the whole slab and PBEsol's orbitals, and rSE adds renormalised single excitations. A CCSD(T)-corrected value is RPA+rSE's on the slab, or failing that r²SCAN+rVV10's, plus CCSD(T)'s difference from it on a capped cluster."], "members": [{"member": "SiCl4", "note": "0.7 per nm²; no bond to the surface; in r²SCAN+rVV10 its class is unchecked against measurements; in CCSD(T) its class is unchecked against measurements", "CCSD(T)-corrected": -0.32, "RPA+rSE": -0.31, "RPA": -0.26, "r²SCAN+rVV10": -0.31, "rev-vdW-DF2": -0.29, "RPBE-D3": -0.3, "HSE06-D3": -0.41, "ωB97M-V": -0.36}, {"member": "HfCl4", "note": "0.7 per nm²; no bond to the surface; in r²SCAN+rVV10 its class is unchecked against measurements; in CCSD(T) its class is unchecked against measurements", "CCSD(T)-corrected": -0.35, "RPA+rSE": -0.34, "RPA": -0.29, "r²SCAN+rVV10": -0.33, "rev-vdW-DF2": -0.29, "RPBE-D3": -0.32, "HSE06-D3": -0.46, "ωB97M-V": -0.38}], "agreement": {"margin": 0.05, "all methods": {"on_each_member's_sign": {"agree": 2, "disagree": 0}, "on_each_pair's_order": {"agree": 0, "disagree": 0, "too_close_to_tell": 1}}, "RPA+rSE against CCSD(T)-corrected": {"on_each_member's_sign": {"agree": 2, "disagree": 0}, "on_each_pair's_order": {"agree": 0, "disagree": 0, "too_close_to_tell": 1}, "mean_difference": 0.01, "mean_absolute_difference_as_percent_of_the_mean_size": 3.0, "mean_absolute_difference_in_changes_between_members_as_percent_of_their_mean_size": null}, "RPA against CCSD(T)-corrected": {"on_each_member's_sign": {"agree": 2, "disagree": 0}, "on_each_pair's_order": {"agree": 0, "disagree": 0, "too_close_to_tell": 1}, "mean_difference": 0.06, "mean_absolute_difference_as_percent_of_the_mean_size": 17.9, "mean_absolute_difference_in_changes_between_members_as_percent_of_their_mean_size": null}, "r²SCAN+rVV10 against CCSD(T)-corrected": {"on_each_member's_sign": {"agree": 2, "disagree": 0}, "on_each_pair's_order": {"agree": 0, "disagree": 0, "too_close_to_tell": 1}, "mean_difference": 0.015, "mean_absolute_difference_as_percent_of_the_mean_size": 4.5, "mean_absolute_difference_in_changes_between_members_as_percent_of_their_mean_size": null}, "rev-vdW-DF2 against CCSD(T)-corrected": {"on_each_member's_sign": {"agree": 2, "disagree": 0}, "on_each_pair's_order": {"agree": 0, "disagree": 0, "too_close_to_tell": 1}, "mean_difference": 0.045, "mean_absolute_difference_as_percent_of_the_mean_size": 13.4, "mean_absolute_difference_in_changes_between_members_as_percent_of_their_mean_size": null}, "RPBE-D3 against CCSD(T)-corrected": {"on_each_member's_sign": {"agree": 2, "disagree": 0}, "on_each_pair's_order": {"agree": 0, "disagree": 0, "too_close_to_tell": 1}, "mean_difference": 0.025, "mean_absolute_difference_as_percent_of_the_mean_size": 7.5, "mean_absolute_difference_in_changes_between_members_as_percent_of_their_mean_size": null}, "HSE06-D3 against CCSD(T)-corrected": {"on_each_member's_sign": {"agree": 2, "disagree": 0}, "on_each_pair's_order": {"agree": 0, "disagree": 0, "too_close_to_tell": 1}, "mean_difference": -0.1, "mean_absolute_difference_as_percent_of_the_mean_size": 29.9, "mean_absolute_difference_in_changes_between_members_as_percent_of_their_mean_size": null}, "ωB97M-V against CCSD(T)-corrected": {"on_each_member's_sign": {"agree": 2, "disagree": 0}, "on_each_pair's_order": {"agree": 0, "disagree": 0, "too_close_to_tell": 1}, "mean_difference": -0.035, "mean_absolute_difference_as_percent_of_the_mean_size": 10.4, "mean_absolute_difference_in_changes_between_members_as_percent_of_their_mean_size": null}}}]}